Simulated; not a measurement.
{"property": "how strain changes a point defect's energies", "host": "monoclinic ZrO2", "formula": "ZrO2", "defect": "Ge on a site of Zr", "symbol": "Ge_Zr", "method": "Plane-wave PAW DFT, in a supercell of 144 sites with one k-point away from Γ, Gaussian smearing of 0.01 eV and no symmetry, at 0 K and without vibrations, dispersion or spin–orbit coupling. Each charge starts from its own lowest site, structure and spin, which a search of many sites, rebonded shapes and random moves had found in r²SCAN and HSE06, without strain and with an older build. HSE06 relaxed the atoms to 0.005 eV/Å without strain, and to 0.01 at each strain of the series. DD-r²SCAN and r²SCAN each moved the atoms again, without strain. Each method has its own lattice and elastic constants, and its cutoff's middle is 510 eV in HSE06, 570 eV in DD-r²SCAN and 570 eV in r²SCAN. DD-r²SCAN is a dielectric-dependent global hybrid on r²SCAN, whose 20.6% of exact exchange is the inverse of r²SCAN's optical permittivity. Each relaxed cell was searched for lower electronic states, with an open shell's net spin held. A strained one starts from the unstrained structure and magnetic order, so another form may come lower under strain. Dipoles come from the stress less the perfect supercell's, averaged over the defect's own symmetry. Charged formation energies have Kumagai and Oba's correction, with r²SCAN's static permittivity and its slope in the strain. Their dipoles take the band edge's own slope, in place of the program's estimated offset.", "known_error": "Against measurements, and as a share of their mean size, HSE06 missed the volumes of 12 dopants in Si, Ge, GaAs and diamond by 20% on average, the pressure shifts of 16 levels in Si, Ge, GaAs and InP by 19%, and the traceless dipoles of 6 defects in Si and diamond by 26%, with every clear sign right. Most of those levels' shifts are largely the band's own. No other host was checked, and so no oxide or nitride.", "definitions": "Strain and stress are positive in tension. The conventional cell's a lies along x and its b in the plane of x and y, and tensors are listed as xx, yy, zz, yz, xz and xy. The elastic dipole is minus the formation energy's slope in the strain, with the atoms' chemical potentials fixed. The relaxation volume is that energy's slope in the pressure, where 1 Å³ is 6.24 meV/GPa. It's the crystal's change of volume at a fixed number of sites. An atom's listed neighbours are only its nearest, and may leave out bonds that are over about a tenth longer. A charged defect's values depend on where its electrons go, and have the Fermi level tied to the valence band's top unless they name the conduction band. Where a strain splits either edge, dipoles and slopes take its mean, while the series takes the highest valence state and the lowest conduction one. Under biaxial strain the crystal is a film on the named plane with a free face, and under uniaxial stress a bar along the named direction with free sides, both by linear elasticity. The values hold only for the printed form and its copies under the host's symmetry. Any form on an unlike site or along an unlike bond wasn't strained, though it can lie close in energy and have slopes of the other sign.", "notes": ["All the methods share a supercell and k-point that needn't have the host's symmetry. Where an unpaired electron has nearly equal orbitals to choose from, that can pick one or turn the dipole."], "host_crystal": {"space_group": "P2_1/c", "a_b_c_Å": {"HSE06": [5.15, 5.197, 5.323], "DD-r²SCAN": [5.135, 5.199, 5.305], "r²SCAN": [5.153, 5.225, 5.33]}, "β_in_HSE06_degrees": 99.6, "volume_per_atom_Å3": {"HSE06": 11.71, "DD-r²SCAN": 11.65, "r²SCAN": 11.8}, "bulk_modulus_GPa": {"HSE06": 203, "DD-r²SCAN": 185, "r²SCAN": 176}, "elastic_constants_in_HSE06_GPa": {"C11": 344, "C12": 177, "C13": 107, "C15": 45, "C22": 393, "C23": 170, "C25": -6, "C33": 293, "C35": 1, "C44": 87, "C46": -10, "C55": 92, "C66": 130}, "band_gap_eV": {"HSE06": 5.3, "DD-r²SCAN": 6.02, "r²SCAN": 4.15}, "gap_under_pressure_meV_per_GPa": {"HSE06": -3.6, "DD-r²SCAN": 1.9, "r²SCAN": 0.8}, "dipole_to_add_per_unit_charge_for_the_conduction_band_in_HSE06_eV": [0.1, 3.7, -3.5, 0.0, -2.1, 0.0]}, "states": [{"charge": 1, "net_spin_μB": 1, "structure_in_HSE06": {"point_group_within_0.04_Å": "1", "in_words": "One Ge has 5 O at 1.85 to 1.97 Å and 1 O at 2.12 Å, and lies 0.24 Å from a site of Zr, which in the perfect crystal has 7 neighbours at a mean 2.15 Å. The host's other largest moves are O by 0.48 Å and O by 0.40 Å. The largest moments, in μB, are 0.71 on O.", "nearest_atoms_Å": ["Ge 0.00 0.00 0.00", "O 1.53 1.04 0.12", "O 0.85 -1.40 -0.93", "O 0.64 -0.69 1.66", "O -0.81 0.97 -1.44", "O -1.54 -1.08 0.59", "O -1.15 1.46 1.03", "O -1.50 -1.30 -2.08"]}, "Bader_charges_and_volumes_in_HSE06": "Ge +2.56 e and 6.5 Å³; the perfect host's O -1.36 e and 12.7 Å³; the perfect host's Zr +2.73 e and 9.8 Å³", "elastic_dipole_eV": {"HSE06": [-9.3, -7.7, 1.3, -1.8, 1.4, 4.5], "DD-r²SCAN": [-10.6, -9.1, -0.5, -2.0, 1.6, 4.7], "r²SCAN": [-10.1, -8.6, -0.7, -1.3, 1.7, 4.0]}, "relaxation_volume_Å3": {"HSE06": -3.4, "DD-r²SCAN": -4.6, "r²SCAN": -4.9}, "relaxation_volume_with_the_Fermi_level_at_the_conduction_band_Å3": {"HSE06": -4.0, "DD-r²SCAN": -4.3, "r²SCAN": -4.8}, "slopes_of_the_formation_energy": {"meV_per_%_of_biaxial_strain": {"(0 0 1)": {"HSE06": 188, "DD-r²SCAN": 197, "r²SCAN": 186}}, "meV_per_%_of_strain_under_uniaxial_stress": {"[1 0 0]": {"HSE06": 71, "DD-r²SCAN": 74, "r²SCAN": 74}}}}, {"charge": 0, "net_spin_μB": 0, "structure_in_HSE06": {"point_group_within_0.1_Å": "1", "in_words": "One Ge has 5 O at 1.85 to 1.96 Å and 1 O at 2.22 Å, and lies 0.21 Å from a site of Zr, which in the perfect crystal has 7 neighbours at a mean 2.15 Å. The host's other largest moves are O by 0.39 Å and O by 0.38 Å.", "nearest_atoms_Å": ["Ge 0.00 0.00 0.00", "O 1.51 1.06 0.18", "O 0.91 -1.39 -0.87", "O -0.78 1.10 -1.37", "O 0.63 -0.67 1.69", "O -1.53 -1.04 0.64", "O -1.20 1.51 1.10", "O -1.45 -1.33 -2.05"]}, "Bader_charges_and_volumes_in_HSE06": "Ge +2.54 e and 6.6 Å³", "elastic_dipole_eV": {"HSE06": [-6.8, -11.0, -0.2, 2.1, 2.1, 5.3], "DD-r²SCAN": [-7.1, -13.2, 0.1, 1.9, 2.1, 5.8], "r²SCAN": [-6.1, -11.9, 0.3, 1.7, 2.1, 5.6]}, "relaxation_volume_Å3": {"HSE06": -3.7, "DD-r²SCAN": -3.2, "r²SCAN": -3.0}, "slopes_of_the_formation_energy": {"meV_per_%_of_biaxial_strain": {"(0 0 1)": {"HSE06": 186, "DD-r²SCAN": 211, "r²SCAN": 191}}, "meV_per_%_of_strain_under_uniaxial_stress": {"[1 0 0]": {"HSE06": 34, "DD-r²SCAN": 24, "r²SCAN": 22}}}}, {"charge": -2, "net_spin_μB": 0, "structure_in_HSE06": {"point_group_within_0.1_Å": "1", "in_words": "One Ge has 3 O at 1.94 to 2.02 Å, and lies 0.30 Å from a site of Zr, which in the perfect crystal has 7 neighbours at a mean 2.15 Å.", "nearest_atoms_Å": ["Ge 0.00 0.00 0.00", "O 1.60 1.08 0.23", "O 0.95 -1.50 -0.83", "O 0.53 -0.68 1.83"]}, "Bader_charges_and_volumes_in_HSE06": "Ge +1.46 e and 12.9 Å³", "elastic_dipole_eV": {"HSE06": [17.4, 8.4, 6.7, 0.1, 0.2, -0.7], "DD-r²SCAN": [19.5, 8.3, 10.2, 0.2, -0.1, -0.7], "r²SCAN": [17.9, 7.5, 9.1, 0.2, 0.1, -0.6]}, "relaxation_volume_Å3": {"HSE06": 8.8, "DD-r²SCAN": 12.3, "r²SCAN": 11.7}, "relaxation_volume_with_the_Fermi_level_at_the_conduction_band_Å3": {"HSE06": 10.0, "DD-r²SCAN": 11.7, "r²SCAN": 11.4}, "slopes_of_the_formation_energy": {"meV_per_%_of_biaxial_strain": {"(0 0 1)": {"HSE06": -194, "DD-r²SCAN": -174, "r²SCAN": -162}}, "meV_per_%_of_strain_under_uniaxial_stress": {"[1 0 0]": {"HSE06": -130, "DD-r²SCAN": -156, "r²SCAN": -142}}}}], "levels": [{"transition": "(+1/0)", "above_the_valence_band_eV": {"HSE06": 0.61, "DD-r²SCAN": 1.02, "r²SCAN": 0.05}, "growth_of_its_distance_from_the_valence_band_meV_per_GPa": {"HSE06": -1, "DD-r²SCAN": 9, "r²SCAN": 12}, "growth_of_its_distance_from_the_conduction_band_meV_per_GPa": {"HSE06": -2, "DD-r²SCAN": -7, "r²SCAN": -11}}, {"transition": "(0/-2)", "above_the_valence_band_eV": {"HSE06": 3.81, "DD-r²SCAN": 4.3, "r²SCAN": 3.04}, "growth_of_its_distance_from_the_valence_band_meV_per_GPa": {"HSE06": 39, "DD-r²SCAN": 48, "r²SCAN": 46}, "growth_of_its_distance_from_the_conduction_band_meV_per_GPa": {"HSE06": -43, "DD-r²SCAN": -46, "r²SCAN": -45}}], "agreement_of_the_methods": "Each of the defect's volumes and slopes has 3 methods. Of the 15 that aren't close to zero, they differ on the sign of 1 (the shift of (+1/0) from the valence band), and their range is a median 16% of the largest size. They differ on the order of the charges' volumes.", "series_in_HSE06": {"hydrostatic_pressure": {"volume_change_%": [-1.5, 0.0, 1.5], "pressure_GPa": [2.91, 0.0, -3.05], "band_gap_eV": [5.294, 5.296, 5.311], "charge_+1": {"change_in_formation_energy_meV": [-79, 0, 47], "the_same_at_the_conduction_band_meV": [-81, 0, 62], "mean_distance_from_Ge_to_its_5_nearest_O_Å": [1.907, 1.907, 1.899]}, "charge_0": {"change_in_formation_energy_meV": [-69, 0, 56], "mean_distance_from_Ge_to_its_5_nearest_O_Å": [1.913, 1.908, 1.901]}, "charge_-2": {"change_in_formation_energy_meV": [190, 0, -157], "mean_distance_from_Ge_to_its_3_nearest_O_Å": [1.979, 1.976, 1.976]}, "(+1/0)_above_the_valence_band_eV": [0.618, 0.607, 0.617], "(0/-2)_above_the_valence_band_eV": [3.937, 3.808, 3.702]}, "biaxial_strain_on_(0 0 1)": {"strain_%": [-2.0, -1.0, 0.0, 1.0, 2.0], "stress_GPa": [-8.19, -4.09, 0.0, 3.97, 7.74], "volume_change_per_unit_strain": 1.05, "band_gap_eV": [5.553, 5.396, 5.296, 5.226, 5.17], "rise_of_the_valence_top_beyond_its_mean_slope_meV": [-42, -12, 0, -10, -36], "charge_+1": {"change_in_formation_energy_meV": [-472, -215, 0, 158, 246], "the_same_at_the_conduction_band_meV": [-216, -115, 0, 88, 120], "mean_distance_from_Ge_to_its_5_nearest_O_Å": [1.893, 1.902, 1.907, 1.906, 1.894]}, "charge_0": {"change_in_formation_energy_meV": [-434, -204, 0, 163, 273], "mean_distance_from_Ge_to_its_5_nearest_O_Å": [1.898, 1.905, 1.908, 1.905, 1.903]}, "charge_-2": {"change_in_formation_energy_meV": [396, 200, 0, -190, -373], "mean_distance_from_Ge_to_its_3_nearest_O_Å": [1.964, 1.971, 1.976, 1.979, 1.981]}, "(+1/0)_above_the_valence_band_eV": [0.646, 0.618, 0.607, 0.612, 0.634], "(0/-2)_above_the_valence_band_eV": [4.224, 4.01, 3.808, 3.632, 3.485]}, "uniaxial_stress_along_[1 0 0]": {"strain_%": [-1.0, 0.0, 1.0], "stress_GPa": [-2.3, 0.0, 2.43], "volume_change_per_unit_strain": 0.47, "band_gap_eV": [5.296, 5.296, 5.285], "charge_+1": {"change_in_formation_energy_meV": [-73, 0, 67], "the_same_at_the_conduction_band_meV": [-73, 0, 56], "mean_distance_from_Ge_to_its_5_nearest_O_Å": [1.906, 1.907, 1.908]}, "charge_0": {"change_in_formation_energy_meV": [-31, 0, 34], "mean_distance_from_Ge_to_its_5_nearest_O_Å": [1.909, 1.908, 1.907]}, "charge_-2": {"change_in_formation_energy_meV": [131, 0, -132], "mean_distance_from_Ge_to_its_3_nearest_O_Å": [1.98, 1.976, 1.972]}, "(+1/0)_above_the_valence_band_eV": [0.649, 0.607, 0.575], "(0/-2)_above_the_valence_band_eV": [3.889, 3.808, 3.725]}}, "run_times": ["HSE06 relaxation and search for lower states of the perfect supercell, in the DFT code (144 atoms): 37 s on one H200.", "HSE06 relaxation and search for lower states, in the DFT code, 3 runs (144 atoms): 30 to 38 s each on one H200.", "HSE06 relaxations and searches for lower states under strain of the perfect supercell, in the DFT code, 2 runs (144 atoms): 54 to 107 s each on one H100.", "HSE06 relaxations and searches for lower states under strain of the perfect supercell, in the DFT code (144 atoms): 51 s on one H200.", "HSE06 relaxations and searches for lower states under strain, in the DFT code, 3 runs (144 atoms): 193 to 233 s each on one H200.", "DD-r²SCAN relaxation and search for lower states of the perfect supercell, in the DFT code (144 atoms): 49 s on one H200.", "DD-r²SCAN relaxation and search for lower states, in the DFT code, 3 runs (144 atoms): 45 to 54 s each on one H200.", "r²SCAN relaxation and search for lower states of the perfect supercell, in the DFT code (144 atoms): 147 s on 8 vCPUs (AMD EPYC).", "r²SCAN relaxation and search for lower states, in the DFT code, 3 runs (144 atoms): 167 to 286 s each on 8 vCPUs (AMD EPYC, Intel Xeon)."]}